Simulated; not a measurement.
{"series": "Local modes of Mg_Ga–H_i(0) across hosts", "what_changes": "the host", "about": "These values are gathered from the members' own records, and the series may have further members that aren't given here. A pair of members is compared in the methods that have both. The methods disagree on it if two put it in opposite orders, each by more than any stated margin, and it's otherwise too close to tell if one is within that margin. Signs are counted likewise. A percentage is null where the mean size is within the margin. Agreement between methods doesn't show that they're right.", "quantities": [{"quantity": "the harmonic wavenumber of the highest local vibrational mode of the defect's light atoms and their neighbours, in cm⁻¹", "methods_and_checks": ["Plane-wave PAW DFT in VASP, by finite displacements, in cells of 64 to 224 sites. Each method relaxes the defect itself, on one fixed lattice. A mode counts as local only outside the host's phonon bands, so a defect with none may still vibrate faster than one whose mode lies in a gap between them. Another method's value is for the mode that is highest in r²SCAN, though it may not be that method's own highest. It's r²SCAN's value times their ratio, which may be from a smaller cell or fewer k-points. A small v is a vacancy. For modes of H, r²SCAN passed a check against 43 measured lines, mostly stretches, in Si, Ge, III–V and II–VI compounds and oxides. Taking the anharmonic fundamental where one is given, it was 3.3% off on average and 12% at worst, and its changes between defects in one host were 15% off, with the right sign in all 61 that were over 3%. Ten of those stretches have only a harmonic value, which was 5% too high on average. With the same anharmonic shifts, HSE06 was about 4% off (mostly too high), PBEsol 6% (mostly too low) and RPBE 3%."], "members": [{"member": "wurtzite GaN", "note": "In r²SCAN it lies 347% above the host's phonon bands. The light atom with the largest share is H (94%), which is nearest to N at 1.03 Å.", "r²SCAN": 3315.0, "HSE06": 3344.0, "PBEsol": 3152.0, "RPBE": 3234.0}, {"member": "zinc-blende GaAs", "note": "In r²SCAN it lies 692% above the host's phonon bands. The light atom with the largest share is H (99%), which is nearest to As at 1.51 Å and Mg at 1.91 Å.", "r²SCAN": 2259.0, "HSE06": 2284.0, "PBEsol": 1985.0}, {"member": "zinc-blende GaP", "note": "In r²SCAN it lies 535% above the host's phonon bands. The light atom with the largest share is H (98%), which is nearest to P at 1.40 Å and Mg at 1.92 Å.", "r²SCAN": 2527.0, "HSE06": 2573.0, "PBEsol": 2298.0, "RPBE": 2366.0}, {"member": "β-Ga₂O₃", "note": "In r²SCAN it lies 328% above the host's phonon bands. The light atom with the largest share is H (94%), which is nearest to O at 0.98 Å.", "r²SCAN": 3460.0, "HSE06": 3561.0, "PBEsol": 3053.0, "RPBE": 3234.0}], "agreement": {"margin": 10.0, "all methods": {"on_each_member's_sign": {"agree": 4, "disagree": 0}, "on_each_pair's_order": {"agree": 5, "disagree": 1}}, "HSE06 against r²SCAN": {"on_each_member's_sign": {"agree": 4, "disagree": 0}, "on_each_pair's_order": {"agree": 6, "disagree": 0}, "mean_difference": 50.2, "mean_absolute_difference_as_percent_of_the_mean_size": 1.7, "mean_absolute_difference_in_changes_between_members_as_percent_of_their_mean_size": 5.6}, "PBEsol against r²SCAN": {"on_each_member's_sign": {"agree": 4, "disagree": 0}, "on_each_pair's_order": {"agree": 5, "disagree": 1}, "mean_difference": -268.0, "mean_absolute_difference_as_percent_of_the_mean_size": 9.3, "mean_absolute_difference_in_changes_between_members_as_percent_of_their_mean_size": 17.7}, "RPBE against r²SCAN": {"on_each_member's_sign": {"agree": 3, "disagree": 0}, "on_each_pair's_order": {"agree": 2, "disagree": 0, "too_close_to_tell": 1}, "mean_difference": -156.0, "mean_absolute_difference_as_percent_of_the_mean_size": 5.0, "mean_absolute_difference_in_changes_between_members_as_percent_of_their_mean_size": 15.5}}}]}